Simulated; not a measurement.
{"formula": "Gd5In3O", "space_group": "I4/mcm", "property": "surface energy and work function", "of": {"face": "(1 0 1)", "terminations": ["half a plane of Gd, with In at 0.94 Å beneath it as cut", "half a plane of Gd, with In at 0.95 Å beneath it as cut"]}, "method": {"name": "r²SCAN on a slab", "program": "dft"}, "notes": ["The cut leaves half of one plane on each side, and a face that ends in a whole plane can have very different values.", "The cut breaks 17.6 Gd–In (3.21 to 3.61 Å), 13.2 Gd–Gd (3.52 to 3.84 Å), 1.5 Gd–O (2.25 Å) and 1.5 In–In (3.07 Å) bonds per nm², for the two new faces together.", "The slab's two sides differ, so its energy and stress are their means, and any pair of numbers is in the order of the terminations.", "The remaining notes are on the crystal's structure and ground state.", "r²SCAN can choose the wrong magnetic order in a metal."], "caution": "Some of these results are doubtful; see the notes after them.", "structure": {"cell": {"a": 8.217, "c": 14.377}, "sites": [["Gd", "4c", 0, 0, 0], ["Gd", "16l", 0.1541, 0.6541, 0.155], ["In", "4a", 0, 0, 0.25], ["In", "8h", 0.3677, 0.8677, 0], ["O", "4b", 0, 0.5, 0.25]], "relaxed_in": "r²SCAN", "starting_structure": "a guess, made by putting other elements into another crystal's structure, and relaxing or resizing it with learned potentials", "slab": {"atoms": 72, "thickness_A": 14.3, "surface_cell": {"a": 8.22, "b": 16.56, "gamma": 90.0}}}, "values": {"mean_surface_energy_J_per_m2": null, "work_function_eV": null}, "ground_state": {"method": "r²SCAN", "program": "dft", "energy_above_hull_meV_per_atom": 0, "magnetic_order": "antiferromagnetic"}, "notes_on_the_results": {"notes": ["More than 3.5 Å below the face, neighbouring atoms move 0.6 Å against each other as the slab relaxes, so it may no longer be a piece of this crystal. So its figures are unreliable, and none is given as a value.", "The slab is bare and stoichiometric. A learned potential (PET-OMat, with Tb for Gd) chose its cut and starting positions, from which r²SCAN relaxed it.", "The remaining notes are on the crystal's structure and ground state.", "In its magnetic order, a distortion shifts atoms by up to 0.01 Å, which is averaged out in the structure that is given."], "on_the_method": {"known_error": "None applies, since it gives no value."}}, "run_times": {"this_property": ["The learned potential PET-OMat, first guess at the structure, which DFT may not use (36 atoms): 8 s on 4 vCPUs (AMD EPYC).", "The learned potential PET-OMat, screening and relaxations of candidate slabs, 3 runs (at most 96 atoms): from 31 s (1 face) to 2.0 min (6 faces) on 16 vCPUs, summing to 3.5 min.", "r²SCAN relaxation in a fixed cell, 4 runs (72 atoms, spin-polarised, cell with vacuum): from 9.4 min (10 k-points, 6 steps) to 25 min (15 k-points, 9 steps) on 32 vCPUs (AMD EPYC), summing to 59 min.", "r²SCAN relaxation in a fixed cell, 2 runs (36 atoms, 25 k-points, spin-polarised, cell with vacuum): 2.1 min (4 steps) and 7.8 min (6 steps) on 16 vCPUs (AMD EPYC).", "r²SCAN single point, 4 runs (72 atoms, spin-polarised, cell with vacuum): from 11 min (21 k-points) to 34 min (28 k-points) on 32 vCPUs, summing to 95 min.", "r²SCAN single point, 5 runs (36 atoms, spin-polarised): from 1.9 min (245 k-points) to 8.3 min (49 k-points, cell with vacuum) on 16 vCPUs (AMD EPYC), summing to 22 min.", "Together these used 91 vCPU-hours.", "These runs were for 6 cuts of its faces together."]}}